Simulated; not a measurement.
{"property": "nucleation of a metal on a surface: a small cluster, flat against heaped", "metal": "Ta", "atoms": 3, "substrate": "Pt(111)", "series": ["Ta clusters on Pt(111), by the number of atoms", "Clusters of 3 atoms on Pt(111), by the metal", "Clusters of 3 Ta atoms, by the substrate"], "slab": "The slab was cut from the bulk crystal, and its lowest 32 atoms are held. Its cell has 64 atoms.", "method": "Plane-wave PAW DFT, with a dipole correction, a 3×3 k-mesh and 0.15 eV of Gaussian smearing, from which the energies are extrapolated to none. r²SCAN+rVV10 (cutoff 570 eV) chose the structures. RPBE (420 eV) and PBEsol (420 eV) relaxed those again wherever they give a value, with no wider search. Each of these has its own lattice constant. In the DFT code each final energy had a search for lower electronic states with collinear spins, which doesn't try every magnetic order. There is no spin–orbit, zero-point or thermal term, and no vibrations were calculated. The free atom is in each method's lowest state, which needn't be the real atom's.", "search": "The learned potentials PET-MAD-S v1.6.0 and PET-OMat-S v1.0.0 (with D3) relaxed 200 random, grown and altered starts, and any that split or came within 4.3 Å of its periodic image was dropped. r²SCAN+rVV10 at 450 eV on a 2×2 k-mesh shifted off Γ began to relax 9 of their low structures, and went on with 5, of which 2 had the full settings. A potential also chose some of the relaxations' steps, but every structure here ends on DFT's own forces (at most 0.06 eV/Å, or 0.08 in the other relaxed methods).", "definitions": "A cluster is heaped if an atom sits on top of others, or stands over 1.2 Å above one and clearly further from the slab, so an upright one counts. Any other is called flat, and can be tilted, puckered or even three-dimensional. Either may be a saddle. One under which a bond of the slab has parted counts apart, as reacted. Reactions, alloying and defects weren't searched for. But for their difference, the energies are of the lower of flat and heaped, and a positive binding is a gain.", "known_errors": "This method missed our own marks against measurements. In r²SCAN+rVV10, dimers' binding on metals had a median error of 47% (0.09 eV; always guessing the measured median gives 34%), too strong in 6 of 14, with the right sign in 10 of 11 changes over 0.1 eV. Lone atoms' binding, nearly all on metals, had a median error of 26% (0.53 eV; always guessing the measured median gives 15%), too strong in 21 of 26, with the right sign in 48 of 62 changes over 0.1 eV. Whether the flat cluster of six is the lower gave the observed wetting in 50 of 59 pairs, and wrongly said 'wets' in 9 and 'does not wet' in 0, while guessing that metals alone are wetted gets 50. No nitride, silica or passivated face was among these. A search of twice the effort from another seed, on 25 random pairs of this sort, ended over 0.1 eV lower for 8 of 129 structures and as much higher for 1 (by at most 1.2 eV, or 11% of that one's binding against free atoms). It found 6 forms that the first hadn't, and missed 3. With a denser mesh (and a metal one layer thicker) or a wider sheet, the binding per atom of 12 clusters of four against free atoms moved by at most 0.09 eV (2%). Heaped less flat moved by at most 0.11 eV (10% of its mean size), but for one case whose new search missed the lowest heap, by 2.0 eV.", "doubts": ["Some of these results are doubtful; see the notes after them."], "energies_eV": {"binding per atom, against lone adatoms": {"r²SCAN+rVV10": -0.54, "RPBE": -0.57, "PBEsol": -0.45}, "binding of the last atom, against a lone adatom": {"r²SCAN+rVV10": -0.66, "RPBE": -0.76, "PBEsol": -0.5}, "energy per atom over the bulk metal": {"r²SCAN+rVV10": 0.53, "RPBE": 0.58, "PBEsol": 0.66}, "binding per atom, against free atoms": {"r²SCAN+rVV10": 7.77, "RPBE": 6.89, "PBEsol": 8.27}}, "agreement_on_the_sign": {"binding per atom, against lone adatoms": "all 3 methods agree"}, "forms_not_found": {"heaped": "The potentials' search gave no heaped structure, so DFT tried none."}, "reacted_over_the_lowest_intact_in_r²SCAN+rVV10_eV": -4.02, "structures_in_r²SCAN+rVV10": {"surface_cell_ang": [[11.1, 0.0], [5.55, 9.62]], "flat": {"shape": "planar", "raised_atoms": 0, "distances_between_neighbours_ang": [2.72, 2.72, 2.72], "each_atom's_nearest_in_the_slab_ang": ["Pt 2.53, Pt 2.54, Pt 2.54", "Pt 2.53, Pt 2.54, Pt 2.54", "Pt 2.53, Pt 2.54, Pt 2.54"], "heights_over_the_clean_slab's_highest_atom_but_H_ang": [1.96, 1.96, 1.96], "largest_move_of_a_slab_atom_but_H_ang": 0.16, "bader_charge_e": 2.84, "atoms'_Hirshfeld_moments_muB": [0.4, 0.4, 0.4], "moment_of_the_cell_muB": 0.2, "work_function_eV": 4.15, "binding_within_the_cluster_lifted_off_and_frozen_eV": 8.07, "binding_of_that_frozen_cluster_to_the_slab_eV": 15.25, "distance_to_its_periodic_image_ang": 8.4, "atoms_from_its_middle_ang": ["Ta -1.36 0.79 0.00", "Ta 1.36 0.79 0.00", "Ta 0.00 -1.57 0.00"], "nearest_slab_atoms_ang": ["Pt -2.87 1.66 -1.84", "Pt 0.00 -3.31 -1.84", "Pt 2.87 1.66 -1.84", "Pt 1.51 -0.87 -1.91", "Pt -1.51 -0.87 -1.91", "Pt 0.00 1.75 -1.91"]}, "reacted": {"shape": "planar", "distances_between_neighbours_ang": [3.52, 3.52], "each_atom's_nearest_in_the_slab_ang": ["Pt 2.57, Pt 2.67, Pt 2.67, Pt 2.70, Pt 2.70, Pt 2.74", "Pt 2.36, Pt 2.42, Pt 2.46, Pt 2.66", "Pt 2.36, Pt 2.42, Pt 2.46, Pt 2.66"], "heights_over_the_clean_slab's_highest_atom_but_H_ang": [0.04, 1.8, 1.8], "slab_bonds_parted": {"Pt–Pt": 7}, "largest_move_of_a_slab_atom_but_H_ang": 2.59, "bader_charge_e": 4.83, "atoms'_Hirshfeld_moments_muB": [0.0, 0.0, 0.0], "moment_of_the_cell_muB": 0.0, "work_function_eV": 4.32, "distance_to_its_periodic_image_ang": 5.8, "atoms_from_its_middle_ang": ["Ta -0.88 -0.51 -1.18", "Ta -0.88 2.54 0.59", "Ta 1.76 -2.03 0.59"], "nearest_slab_atoms_ang": ["Pt -2.36 1.87 -1.12", "Pt 0.44 -2.98 -1.12", "Pt 2.10 -0.38 -1.15", "Pt 0.72 2.01 -1.15", "Pt -0.74 4.45 -0.94", "Pt 3.49 -2.87 -0.94", "Pt 0.43 0.25 0.91", "Pt -2.19 -2.83 -1.16", "Pt -3.55 -0.48 -1.16", "Pt 0.55 -1.26 -3.35", "Pt -0.82 1.10 -3.35", "Pt -2.19 -1.26 -3.46"]}}, "lone_adatom": {"binding_against_the_free_atom_eV": {"r²SCAN+rVV10": 8.31, "RPBE": 7.46, "PBEsol": 8.72}, "in_r²SCAN+rVV10": {"each_atom's_nearest_in_the_slab_ang": ["Pt 2.36, Pt 2.36, Pt 2.36"], "heights_over_the_clean_slab's_highest_atom_but_H_ang": [1.66], "largest_move_of_a_slab_atom_but_H_ang": 0.25, "bader_charge_e": 1.44, "atoms'_Hirshfeld_moments_muB": [0.0], "moment_of_the_cell_muB": 0.0, "work_function_eV": 4.64}}, "free_atom's_unpaired_electrons": {"r²SCAN+rVV10": 3.0, "RPBE": 3.0, "PBEsol": 3.0}, "bulk_metal_cohesive_energy_eV": {"r²SCAN+rVV10": 8.3, "RPBE": 7.48, "PBEsol": 8.93}, "clean_slab_in_r²SCAN+rVV10": {"work_function_eV": 5.83}, "other_runs": "Those of the lone adatom, the clean slab and the other references are in this pair's record of two atoms, and each smaller cluster's in its own.", "notes_on_the_results": {"doubts": ["With 3 Ta a reacted structure lies lower in r²SCAN+rVV10, so the intact ones that the energies use are only metastable.", "The program questioned the state or energy of the lone adatom in r²SCAN+rVV10 (unconfirmed_nonmagnetic_state), the flat cluster of 2 in r²SCAN+rVV10 (unconfirmed_state), the flat cluster in r²SCAN+rVV10 (unconfirmed_state) and the clean slab in r²SCAN+rVV10 (unconfirmed_nonmagnetic_state)."]}, "run_times": ["search for a cluster's structures on the learned potential PET-MAD-S v1.6.0 (67 atoms): 402 s on 8 vCPUs (AMD EPYC).", "search for a cluster's structures on the learned potential PET-OMat-S v1.0.0 (67 atoms): 248 s on 8 vCPUs (AMD EPYC).", "r²SCAN+rVV10 points of a first look at a cluster (first steps chosen on PET-MAD-S v1.6.0, corrected to them), in the DFT code, 5 runs (67 atoms): 142 to 234 s each on 8 vCPUs (AMD EPYC 9755, Intel Xeon).", "r²SCAN+rVV10 points of a first look at a cluster (first steps chosen on PET-OMat-S v1.0.0, corrected to them), in the DFT code, 4 runs (67 atoms): 116 to 194 s each on 8 vCPUs (AMD EPYC 9755, Intel Xeon).", "r²SCAN+rVV10 points that relax a cluster (first steps chosen on PET-MAD-S v1.6.0, corrected to them), in the DFT code (67 atoms): 1,862 s on 8 vCPUs (AMD EPYC 9755).", "r²SCAN+rVV10 points that relax a cluster, with the search for lower states (first steps chosen on PET-OMat-S v1.0.0, corrected to them), in the DFT code, 2 runs (67 atoms): 3,136 to 5,422 s each on 16 vCPUs (AMD EPYC, Intel Xeon 6975P-C).", "RPBE points that relax a cluster, with the search for lower states (first steps chosen on PET-OMat-S v1.0.0, corrected to them), in the DFT code (67 atoms): 1,615 s on 16 vCPUs (Intel Xeon).", "PBEsol points that relax a cluster, with the search for lower states (first steps chosen on PET-OMat-S v1.0.0, corrected to them), in the DFT code (67 atoms): 542 s on 16 vCPUs (Intel Xeon).", "r²SCAN+rVV10 single points of a cluster lifted off its slab, with the search for lower states, in the DFT code (3 atoms): 151 s on 8 vCPUs (AMD EPYC 9755)."]}